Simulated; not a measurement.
{"series": "Crystals of B and Ru", "what_changes": "the composition, and with it the structure", "about": "These values are gathered from the members' own records, and the series may have further members that aren't given here. A pair of members is compared in the methods that have both. The methods disagree on it if two put it in opposite orders, each by more than any stated margin, and it's otherwise too close to tell if one is within that margin. Signs are counted likewise. A percentage is null where the mean size is within the margin. Agreement between methods doesn't show that they're right.", "quantities": [{"quantity": "the static energy of formation from the elements, in eV an atom", "methods_and_checks": ["Plane-wave PAW DFT, with no Hubbard U or spin–orbit coupling. rev-vdW-DF2 made the structures, and the other functionals are single points on those. Each energy had a search for lower electronic states, and is extrapolated to no smearing. optB88-vdW is close kin to rev-vdW-DF2, so their agreement shows little, and RPBE has no dispersion, which leaves layered and molecular crystals strained or unbound. B is counted from α-boron. This sort of solid hasn't been checked against measurements here."], "members": [{"member": "RuB2 in Pmmn (59)", "rev-vdW-DF2": -0.278, "r²SCAN+rVV10": -0.312, "optB88-vdW": -0.247, "RPBE": -0.289}, {"member": "Ru2B3 in P6_3/mmc (194)", "rev-vdW-DF2": -0.325, "r²SCAN+rVV10": -0.358, "optB88-vdW": -0.293, "RPBE": -0.332}, {"member": "RuB in P-6m2 (187)", "rev-vdW-DF2": -0.321, "r²SCAN+rVV10": -0.356, "optB88-vdW": -0.292, "RPBE": -0.327}], "agreement": {"margin": 0.01, "all methods": {"on_each_member's_sign": {"agree": 3, "disagree": 0}, "on_each_pair's_order": {"agree": 2, "disagree": 0, "too_close_to_tell": 1}}, "r²SCAN+rVV10 against rev-vdW-DF2": {"on_each_member's_sign": {"agree": 3, "disagree": 0}, "on_each_pair's_order": {"agree": 2, "disagree": 0, "too_close_to_tell": 1}, "mean_difference": -0.034, "mean_absolute_difference_as_percent_of_the_mean_size": 11.0, "mean_absolute_difference_in_changes_between_members_as_percent_of_their_mean_size": 4.3}, "optB88-vdW against rev-vdW-DF2": {"on_each_member's_sign": {"agree": 3, "disagree": 0}, "on_each_pair's_order": {"agree": 2, "disagree": 0, "too_close_to_tell": 1}, "mean_difference": 0.0307, "mean_absolute_difference_as_percent_of_the_mean_size": 10.0, "mean_absolute_difference_in_changes_between_members_as_percent_of_their_mean_size": 6.4}, "RPBE against rev-vdW-DF2": {"on_each_member's_sign": {"agree": 3, "disagree": 0}, "on_each_pair's_order": {"agree": 2, "disagree": 0, "too_close_to_tell": 1}, "mean_difference": -0.008, "mean_absolute_difference_as_percent_of_the_mean_size": 2.6, "mean_absolute_difference_in_changes_between_members_as_percent_of_their_mean_size": 10.6}}}]}